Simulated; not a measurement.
{"film": "amorphous In–Ga oxide (In:Ga = 1:5)", "defect": "one added Cl", "series": "Added Cl atoms in amorphous In–Ga oxide (In:Ga = 1:5), from site to site", "method": "Plane-wave PAW DFT in our DFT code, at the one k-point (¼, ¼, ¼) and at the film's own fixed lattice. r²SCAN found the structures, with the middle of a smooth cutoff at 330 eV in the searches and then at 540 eV. HSE06, DD-PBE0 and HISS are single points at those structures, at 510 eV. DD-PBE0 has 1/ε∞ = 0.298 of exact exchange, by the film's calculated ε∞, and HISS is a double range-separated hybrid. An even number of electrons was relaxed without spin, and then tested for a lower magnetic state in r²SCAN, but not in the hybrids. \"HSE06, relaxed\" is no single point, but has each structure converged again in HSE06. At each charge DFT relaxed starting structures about the site. Where a first round of those gave a form of the wanted sort, with an even number of electrons, a learned potential proposed more. The lowest form of that sort was taken, which needn't be the lowest in the cell. Where hops were searched, it then settled, step by step, into any lower minimum that it reaches with its charge kept, either over less than 0.2 eV or, if that minimum is no hop away, by a way no higher than its lowest hop. The film wasn't annealed about it. Only the ion Cl⁻ was searched, between the film's atoms or in the place of an O that it pushes out. The first starts lay within about 3.5 Å of the chosen O, and were followed wherever they relaxed to. A hop moves the defect by over 1.5 Å, or changes which anions are bonded to each other. It keeps its charge all the way, and in r²SCAN has a barrier back of at least 0.15 eV. Ways on which the charge leaves for a band weren't aimed at, and don't count. A move of under 2.5 Å counts only if the ion both loses a metal and gains one. Changing places with an O was hardly searched. A hop may only cross the void that it's in, and leaving that can take several times as much, so the lowest doesn't show how mobile it is. A hop's barrier is r²SCAN's highest saddle over the start, with no zero-point energy or correction for images. Where it has several, those within 0.1 eV of that one were tested too, and some lower ones, as where its prefactor is large. Its rate adds the waiting time over any of them that lengthens the wait by a quarter or more in some method. An untested one may still be the slowest. A rate is along that one way, and counts no time in any minimum but the start. A hop's end may fall further. A single hop may be undone, so these aren't the activation energies of diffusion. Climbing-image nudged elastic bands (NEBs) ran towards the likeliest neighbouring minima. A saddle was sought at each hump, and any that converged was relaxed down both sides, until saddles, or NEBs with no hump, joined the two ends, or a few rounds had run. The lowest hops found are given, with each sort of end in turn. Rates are from harmonic transition-state theory with quantum modes and no thermal expansion, times Skodje and Truhlar's tunnelling factor for a parabolic barrier. A prefactor is one saddle's rate divided by exp(−barrier/kT), so it includes the zero-point energy, which the barrier leaves out. Every method's rate has r²SCAN's prefactor, in which any other mode within 15 cm⁻¹ of zero counts as 15. The modes are the whole cell's, at the lower cutoff. Structures and charges are r²SCAN's. A way that was still unjoined after a few rounds of NEBs was dropped, unless those put it under every joined hop, in which case more were run. In, Ga and Zn count as bonded to O, F or N within 2.65, 2.35 and 2.5 Å, and to Cl within 0.35 more. Two anions are bonded within 2.1 Å, or 2.3 with Cl. A metal's count of O leaves out an added O₂. Its bond to O is broken or made if it passes that length by 0.15 Å on both sides.", "film's_making": "The film is modelled by 8 cubic, periodic and stoichiometric cells of 180 atoms, with no surface and no hydrogen of their own. A learned potential cooled each from a melt, at 10 K/ps from 1,900 to 700 K, at no pressure. r²SCAN relaxed the cells to zero pressure, though a cube keeps a shear stress of about 1 GPa, and aged them: it put a vacancy (neutral, and +2) or a proton at each O, or a hydride beside each metal atom, relaxed, undid that and relaxed again, and kept any form that was over 0.04 eV lower with no O–O or metal–metal bond. A wider search can still find lower ones. A sputtered or ALD film isn't made so, and its structure may differ.", "known_errors": "At 14 sites of seven such defects in two compositions, r²SCAN's search was repeated with about twice the starts and paths. Two, of F and Cl in an O's place, found lower starts and hadn't ended. Of the others' 14 lowest barriers, eight stayed within 0.05 eV, and six fell, by 3 to 23%, so a lower hop is often missed. Converged again in cells four times as large, in r²SCAN at the lower cutoff, 13 barriers moved by 0.06 eV (root mean square; 4% of their mean), and one of them by about 20%. Another, which moves 26 atoms, didn't converge there. At the same structures, 94 r²SCAN barriers, none of them O₂'s, differed in VASP by 0.05 eV (root mean square; 4% of their mean), and the oxide ion's by 9%. Against the RPA at the same structures, 131 barriers of F, Cl, N₂ and the oxide ion differed by 8% in r²SCAN, 4% in HSE06, 5% in DD-PBE0 and 14% in HISS (root mean squares, over their mean of 1.3 eV). These defects' prefactors weren't tested, and nor was the harmonic approximation.", "lab_check": "We know of no measured barrier or rate that is surely this defect's, so these values are unchecked.", "cell": {"atoms": "In12 Ga60 O108", "side_Å": 13.06, "film's_density_g/cm³": 5.5}, "site": "cell 4, site 140, an O that was chosen at random, apart from its cell's others", "charges": [{"charge": "−1", "start": {"it_is": "a chloride ion", "its_anions": [{"atom": "Cl", "its_metals_(and_how_many_O_each_has)": "Ga at 2.51 Å (5 O)", "Bader_charge_e": -0.72}]}, "search": "42 relaxations at neighbouring places, 67 NEBs and 16 saddles, some of which may be the same", "hops": [{"hop": "Cl moves to another place", "its_move_Å": 4.02, "its_metals": {"kept": "none", "lost": "Ga", "gained": "Ga3"}, "saddles_on_the_way": 1, "film's_change": {"furthest_move": "Cl by 4.02 Å", "move_over_0.5_Å": "1 Cl and 3 O", "bonds_broken": "1 Ga–O", "bonds_made": "1 Ga–O"}, "saddle": {"its_unstable_mode_moves_most": "Cl", "its_anions": [{"atom": "Cl", "its_metals_(and_how_many_O_each_has)": "none", "Bader_charge_e": -0.75}], "atoms_within_3.5_Å_of_the_moving_Cl_xyz": "Cl 0.00 0.00 0.00; Ga 0.59 1.34 -2.48; O -2.10 1.79 -0.99; O 2.24 0.96 -1.64; O 1.01 -2.55 1.10; In 1.84 -0.85 2.24; Ga -0.81 -2.38 1.72; O -0.17 -1.02 2.90; Ga 1.32 -2.83 -0.65; Ga -2.41 -0.12 -2.14; O -0.98 0.60 -3.09; O 3.06 0.62 1.11; O -3.25 -0.50 -0.49; Ga -3.14 1.15 0.35; O 2.11 -1.83 -2.01", "imaginary_wavenumber_cm⁻¹": 82}, "end": {"it_is": "a chloride ion", "its_anions": [{"atom": "Cl", "its_metals_(and_how_many_O_each_has)": "Ga at 2.52 Å (4 O), Ga at 2.55 Å (4 O), Ga at 2.55 Å (4 O)", "Bader_charge_e": -0.66}]}, "end_over_the_start_eV": {"r²SCAN": 0.52, "HSE06": 0.54, "DD-PBE0": 0.57, "HISS": 0.66, "HSE06, relaxed": 0.55}, "barrier_eV": {"r²SCAN": 1.02, "HSE06": 1.1, "DD-PBE0": 1.14, "HISS": 1.26, "HSE06, relaxed": 1.11}, "barrier's_range_across_methods": {"eV": 0.24, "percent_of_their_mean": 22}, "zero-point_change_eV": -0.03, "rates": {"100 °C": {"prefactor_THz": 11.0, "log10_of_the_rate_per_second": {"r²SCAN": -0.8, "HSE06": -1.8, "DD-PBE0": -2.3, "HISS": -4.0, "HSE06, relaxed": -1.9}, "range_in_decades": 3.3}, "250 °C": {"prefactor_THz": 8.9, "log10_of_the_rate_per_second": {"r²SCAN": 3.1, "HSE06": 2.3, "DD-PBE0": 2.0, "HISS": 0.8, "HSE06, relaxed": 2.3}, "range_in_decades": 2.3}, "400 °C": {"prefactor_THz": 8.2, "log10_of_the_rate_per_second": {"r²SCAN": 5.3, "HSE06": 4.7, "DD-PBE0": 4.4, "HISS": 3.5, "HSE06, relaxed": 4.6}, "range_in_decades": 1.8}}}, {"hop": "Cl moves to another place", "its_move_Å": 3.33, "its_metals": {"kept": "none", "lost": "Ga", "gained": "InGa2"}, "saddles_on_the_way": 6, "at_the_highest": "a rearrangement on the way", "film's_change": {"furthest_move": "Cl by 3.33 Å", "move_over_0.5_Å": "1 Cl, 11 O and 4 Ga", "bonds_broken": "1 In–O and 5 Ga–O", "bonds_made": "6 Ga–O"}, "saddle": {"its_unstable_mode_moves_most": "O", "its_anions": [{"atom": "Cl", "its_metals_(and_how_many_O_each_has)": "Ga at 2.30 Å (4 O), In at 2.47 Å (5 O), Ga at 2.50 Å (4 O)", "Bader_charge_e": -0.65}], "moving_O's_metals": "Ga at 1.83 Å (4 O), In at 2.12 Å (5 O)", "atoms_within_3.5_Å_of_the_moving_O_xyz": "O 0.00 0.00 0.00; Ga 1.68 -0.69 0.26; In -1.00 -1.34 1.30; Ga 0.42 -0.60 -2.47; O -0.94 0.72 -2.29; O 1.12 -1.89 1.54; O 1.64 -1.63 -1.47; Ga 0.17 2.13 -1.78; Ga 0.23 2.36 1.58; O 1.57 1.19 2.17; O 0.14 2.96 -0.17; O 1.74 1.17 -2.25; O 3.29 0.21 0.14; Cl -0.87 0.26 3.18; O -2.12 -2.60 0.08", "imaginary_wavenumber_cm⁻¹": 85}, "end": {"it_is": "a chloride ion", "its_anions": [{"atom": "Cl", "its_metals_(and_how_many_O_each_has)": "Ga at 2.26 Å (4 O), Ga at 2.49 Å (4 O), In at 2.50 Å (5 O)", "Bader_charge_e": -0.65}]}, "end_over_the_start_eV": {"r²SCAN": 2.32, "HSE06": 2.24, "DD-PBE0": 2.23, "HISS": 2.25, "HSE06, relaxed": 2.24}, "barrier_eV": {"r²SCAN": 2.63, "HSE06": 2.53, "DD-PBE0": 2.51, "HISS": 2.54, "HSE06, relaxed": 2.54}, "barrier's_range_across_methods": {"eV": 0.11, "percent_of_their_mean": 4}, "zero-point_change_eV": 0.05, "rates": {"100 °C": {"prefactor_THz": 0.1, "log10_of_the_rate_per_second": {"r²SCAN": -24.5, "HSE06": -23.2, "DD-PBE0": -22.9, "HISS": -23.2, "HSE06, relaxed": -23.4}, "range_in_decades": 1.5}, "250 °C": {"prefactor_THz": 0.13, "log10_of_the_rate_per_second": {"r²SCAN": -14.2, "HSE06": -13.3, "DD-PBE0": -13.1, "HISS": -13.3, "HSE06, relaxed": -13.4}, "range_in_decades": 1.1}, "400 °C": {"prefactor_THz": 0.14, "log10_of_the_rate_per_second": {"r²SCAN": -8.5, "HSE06": -7.8, "DD-PBE0": -7.7, "HISS": -7.8, "HSE06, relaxed": -7.9}, "range_in_decades": 0.8}}, "notes": ["Much of the cell rearranges on the way, so its barrier and prefactor may depend strongly on the cell's size."]}], "notes": ["While its hops were searched, it settled 0.16 eV under the first search's lowest form, in r²SCAN, and they start from there."]}], "note_on_the_runs": "A run of rough relaxations has up to four, with the time of all and the steps of the longest.", "run_times": ["rough r²SCAN relaxations of a search, in our DFT code, 12 runs (181 atoms): 166 to 1,600 s each on 4 vCPUs (AMD EPYC, Intel Xeon).", "rough r²SCAN bands, with their saddles and descents, in our DFT code, 67 runs (181 atoms): 160 to 3,339 s each on 4 vCPUs (AMD EPYC, AMD EPYC 9755, Intel Xeon).", "r²SCAN saddle search and single point, in our DFT code, 2 runs (181 atoms): 301 to 382 s each on 8 vCPUs (AMD EPYC 9755).", "single points in HSE06, DD-PBE0, HISS, with the search for lower states, in our DFT code, 4 runs (181 atoms): 40 to 42 s each on one H100.", "HSE06 saddle search and single point, in our DFT code, 2 runs (181 atoms): 27 to 28 s each on one H100.", "r²SCAN relaxation and single point, in our DFT code, 2 runs (181 atoms): 261 to 335 s each on 8 vCPUs (AMD EPYC 9755, Intel Xeon 6975P-C).", "HSE06 relaxation and single point, in our DFT code, 2 runs (181 atoms): 22 to 24 s each on one H100.", "the whole cell's rough r²SCAN force constants, by finite differences, in our DFT code, 3 runs (181 atoms): 201 to 225 s each on one H100."]}